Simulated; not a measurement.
{"material": "Fm-3m YSb(100) on R-3 Y₆WO₁₂(01-12)", "family": "metals on semiconductors and insulators", "design": {"substrate": "Y6WO12", "film": "YSb", "fit": 1}, "method": "One abrupt interface between two stoichiometric slabs in vacuum, at 0 K, with the film strained to the substrate. Indices are on the axes of each space group's standard setting. Each crystal was relaxed beforehand in r²SCAN+rVV10 in VASP. The learned potential PET-MAD ranked its faces and endings, and with D3 chose the arrangement, and but for magnetic metals and some other magnets set the film's thinning and inner displacements and each slab's far face, which DFT holds as they are. r²SCAN+rVV10 in our DFT code (PAW, 480 eV, dipole correction) relaxed up to 6 Å on each side of the interface, and the same atoms of each slab alone, for up to three pairs of endings. The values are those of the pair with the highest work of separation less the cost of its two cuts, which is the potential's less what the bare slabs gain in DFT. Band edges are those of the unstrained bulk crystals in HSE06, plus any spin–orbit shift from r²SCAN in VASP, lined up by the atoms' potentials in each slab's middle, and followed to the interface along any field there.", "check_against_measurements": {"summary": "The barriers were compared with published measurements on 249 pairs, whatever face was measured and with a pair's two barriers related by its measured gap, and were 0.45 eV off for electrons and 0.53 for holes (root mean square), with the largest misses on wide gaps. Their differences between two substrates under one metal beat predicting none, though for electrons only narrowly without the gaps of over 5 eV, but those between two metals on one substrate didn't: they were 0.44 eV off against 0.38, though 70% of those measured at 0.2 eV or more had the right sign. The works were compared with those of 62 pairs, mostly from liquid drops on ceramics or glass and then raised by 28% (the median by which the solid metals' calculated surface energies exceed their liquids' measured surface tensions), and were 0.76 J/m² too high on average, most of all on nitrides, SiC and diamond, and their differences were worse than predicting none (1.04 against 0.54 J/m²). The dipole is unchecked. Where two metals' barriers were calculated to differ by 0.65 eV or more, the measured difference was typically a third of that, so a ranking of metals is the calculation's, and may not hold in real contacts. The 25 electron barriers that were calculated at 0.6 eV or less, with 1.5 eV or more for holes, were 0.5 eV too low on average. About a fifth of the library was added after this comparison: most of its magnets, ordered alloys and semimetals, every crystal of over 24 atoms, and those with Pr, Nd or a noble gas. Eleven electron barriers with those metals, seven of them Cr's, were then 0.77 eV off, or 0.43 without Cr on BN, which was 2.2 eV too low. Three more were stopped unfinished.", "properties": {"electron barrier": {"bar": "missed, with an error in a change of substrate of 0.63 eV, against a bar of 0.40 and 1.31 for predicting no change", "least_change_taken_as_resolved": "0.65 eV"}, "hole barrier": {"bar": "missed, with an error in a change of substrate of 0.80 eV, against a bar of 0.40 and 1.71 for predicting no change", "least_change_taken_as_resolved": "0.8 eV"}}, "failed": {"a barrier's change between two metals on one substrate": "an error of 0.44 eV, against a bar of 0.40 and 0.38 for predicting no change", "work of separation": "an error in a change of 1.04 J/m², against a bar of 0.45 and 0.54 for predicting no change"}}, "known_limit": "Against measurements of liquid metals on crystals with a gap, this method's works of separation did worse than predicting no change. They are those of ideal, clean faces, and can be many times the measured ones, above all on diamond, SiC and nitrides.", "warnings": ["Nothing tests how far the two crystals would react in time, or whether this interface could be grown. Other faces, endings or oxygen contents can give very different values."], "caution": "Some of these results are doubtful; see the notes after them.", "substrate": {"formula": "Y6WO12", "space_group": "R-3", "lattice_lengths_A": [9.737, 9.737, 9.293], "face": "(01-12)", "cells_in_the_ending": 1, "outer_planes_before_relaxing": "O, Y at 0.6 Å, O at 1.0 Å, YO₂ at 1.5 Å (the cut goes through a plane of YO₂, and leaves it partly filled, with O)", "on_the_relaxed_bare_face": "each element's outermost atom lies at a depth of 0.0 Å for O, 0.8 Å for Y and 2.4 Å for W", "hse06_gap_eV": 4.42, "r2scan_rvv10_gap_without_spin_orbit_coupling_eV": 3.46, "spin_orbit_coupling_included": true, "bare_ionisation_energy_eV": 7.21, "bare_electron_affinity_eV": 2.8}, "film": {"formula": "YSb", "space_group": "Fm-3m", "lattice_lengths_A": [6.192, 6.192, 6.192], "face": "(100)", "cells_in_the_ending": 1, "outer_planes_before_relaxing": "YSb, YSb at 3.1 Å", "on_the_relaxed_bare_face": "each element's outermost atom lies at a depth of 0.0 Å for Sb and 0.2 Å for Y", "note": "The lattice lengths are the unstrained crystal's, and the bare levels the strained film's.", "bare_work_function_eV": 4.12}, "fit": "6 cells of YSb(100) on 2 of Y₆WO₁₂(01-12), with [001] along [01-1-1], in 125.0 Å² and 238 atoms; the film is strained by +4.8% and +3.6% in the plane and −1.2% along its normal", "values": {"electron_barrier_eV": 0.61, "hole_barrier_eV": 3.8, "work_of_separation_J_per_m2": 1.09, "shortest_distance_across_A": 2.07, "interface_dipole_eV": 0.71}, "standard_errors": {"electron_barrier_eV": 0.1, "hole_barrier_eV": 0.1, "interface_dipole_eV": 0.1}, "definitions": {"electron_barrier_eV": "The substrate's conduction edge less the Fermi level.", "hole_barrier_eV": "The Fermi level less the substrate's valence edge.", "work_of_separation_J_per_m2": "The energy to part the interface into two relaxed slabs, with the film still strained.", "shortest_distance_across_A": "The shortest distance between an atom of the substrate and one of the film.", "interface_dipole_eV": "How far joining raises the film's levels against the substrate's, from where a common vacuum level puts them.", "standard_errors": "Rough allowances for tied endings, a field in a slab, charge in r²SCAN's bands or a semimetal's gap on the k-mesh. They aren't statistical, and leave out the method's own error."}, "search": ["the learned potential PET-MAD, with D3's dispersion, relaxed 32 placings of 2 pairs of endings, and has a work of separation of 1.20 J/m² for this one", "Y₆WO₁₂ ends, before relaxing and in one cell of its face, in O, Y at 0.6 Å, O at 1.0 Å, YO₂ at 1.5 Å (the cut goes through a plane of YO₂, and leaves it partly filled, with O)", "YSb ends, before relaxing and in one cell of its face, in YSb, YSb at 3.1 Å"], "other_endings": ["in the same DFT with Y₆WO₁₂ ending in Y, O₂ at 0.7 Å, YO₂ at 1.2 Å, YO₂ at 2.0 Å, which ranks 0.16 J/m² behind: electron barrier 0.48 eV, hole barrier 3.93 eV, dipole +2.87 eV and work of separation 1.10 J/m², with a bare ionisation energy of 5.19 eV for Y₆WO₁₂ and Y–O nearest across (its joined cell's furthest atom, of O, moved 1.49 Å; less sure, for a field in a slab and a rearranged joined cell)"], "bonding": "shortest distance across 2.07 Å (Y–O, the film's atom first); contacts within 1.17 times their covalent radii and 0.7 Å of both atoms' shortest: Y–O 4.8 per nm² at 2.07–2.42 Å, Sb–Y 6.4 per nm² at 2.88–3.76 Å, Y–Y 0.8 per nm² at 4.02 Å", "structure": {"cell_A": [[6.418, 0.0, 0.0], [0.0, 19.474, 0.0], [0.0, 0.0, 46.08]], "symbols": "O Y O O Y O Y O O W O O Y O Y O O O Y Y O O O Y O Y O O W O O Y O Y O O O Y Y O O O Y O Y O O W O O Y O Y O O O Y Y O O O Y O Y O O W O O Y O Y O O O Y Y O O O Y O Y O O W O O Y O Y O O Y O O Y O O Y O Y O O W O O Y O Y O O O Y Y O O O Y O Y O O W O O Y O Y O O O Y Y O O O Y O Y O O W O O Y O Y O O O Y Y O O O Y O Y O O W O O Y O Y O O O Y Y O O O Y O Y O O W O O Y O Y O O Y O Y Sb Y Sb Y Sb Y Sb Y Sb Y Sb Y Sb Y Sb Y Sb Y Sb Y Sb Y Sb Y Sb Y Sb Y Sb Y Sb Y Sb Y Sb Y Sb Y Sb Y Sb Y Sb Y Sb Y Sb", "substrate_atoms": 190, "positions_from_the_learned_potential_A": [[6.12, 1.26, 7.11], [6.28, 9.09, 7.93], [2.11, 8.63, 8.14], [2.73, 1.65, 8.64], [0.54, 2.37, 8.62], [6.15, 7.04, 8.59], [1.65, 6.37, 9.33], [4.52, 9.27, 9.39], [3.72, 5.51, 9.54], [2.69, 19.45, 9.54], [1.42, 4.13, 9.57], [0.73, 0.43, 9.77], [3.49, 3.42, 9.99], [5.56, 2.81, 10.31], [4.87, 7.08, 10.42], [2.45, 8.14, 10.67], [3.17, 1.04, 11.12], [0.38, 6.11, 11.13], [5.49, 0.79, 11.42], [0.54, 4.03, 11.72], [5.74, 8.46, 12.02], [2.9, 3.75, 12.13], [3.76, 6.41, 12.54], [1.27, 7.48, 12.62], [0.5, 2.03, 12.65], [2.53, 1.45, 13.31], [5.38, 4.35, 13.45], [4.63, 0.78, 13.53], [3.52, 4.87, 13.62], [2.41, 8.96, 13.72], [1.66, 5.38, 13.79], [4.51, 8.29, 13.93], [0.1, 7.72, 14.56], [5.77, 2.28, 14.62], [3.3, 3.27, 14.69], [4.08, 5.95, 15.12], [1.27, 1.24, 15.21], [0.04, 5.7, 15.48], [1.55, 8.91, 15.83], [0.31, 3.63, 16.1], [3.92, 8.66, 16.19], [4.7, 1.6, 16.62], [2.23, 2.59, 16.69], [1.49, 6.89, 16.75], [3.49, 6.32, 17.38], [6.34, 9.22, 17.52], [5.6, 5.65, 17.6], [4.48, 0.0, 17.69], [3.37, 4.09, 17.79], [2.63, 0.51, 17.86], [5.48, 3.42, 18.0], [1.06, 2.85, 18.63], [0.32, 7.15, 18.69], [4.27, 8.14, 18.76], [5.05, 1.08, 19.19], [2.24, 6.11, 19.28], [1.01, 0.83, 19.55], [2.51, 4.04, 19.9], [1.28, 8.49, 20.17], [4.89, 3.79, 20.26], [5.67, 6.46, 20.69], [3.2, 7.46, 20.76], [2.46, 2.02, 20.82], [4.46, 1.45, 21.45], [0.89, 4.35, 21.59], [0.14, 0.78, 21.67], [5.45, 4.87, 21.76], [4.34, 8.96, 21.86], [3.59, 5.38, 21.93], [0.03, 8.29, 22.07], [2.04, 7.67, 22.76], [1.3, 2.27, 22.77], [5.24, 3.26, 22.87], [6.05, 5.94, 23.31], [3.21, 1.27, 23.39], [2.02, 5.7, 23.71], [3.45, 8.94, 23.95], [2.24, 3.6, 24.45], [5.8, 8.68, 24.27], [0.25, 1.61, 24.93], [4.24, 2.68, 24.84], [3.4, 6.91, 25.12], [5.47, 6.36, 25.45], [1.82, 9.3, 25.62], [1.13, 5.67, 25.89], [6.33, 19.4, 25.75], [5.32, 4.2, 25.88], [4.49, 0.5, 25.87], [0.95, 3.53, 26.32], [2.88, 2.65, 27.34], [2.05, 7.38, 26.88], [6.28, 8.13, 26.72], [0.51, 0.7, 27.41], [2.74, 0.58, 27.17], [3.48, 8.62, 27.92], [6.12, 10.99, 7.11], [6.28, 18.82, 7.93], [2.11, 18.37, 8.14], [2.73, 11.39, 8.64], [0.54, 12.11, 8.62], [6.15, 16.78, 8.59], [1.65, 16.11, 9.33], [4.52, 19.01, 9.39], [3.72, 15.24, 9.54], [2.69, 9.72, 9.54], [1.42, 13.87, 9.57], [0.73, 10.16, 9.77], [3.49, 13.15, 9.99], [5.56, 12.54, 10.31], [4.87, 16.82, 10.42], [2.45, 17.87, 10.67], [3.17, 10.78, 11.12], [0.38, 15.85, 11.13], [5.49, 10.53, 11.42], [0.54, 13.77, 11.72], [5.74, 18.19, 12.02], [2.9, 13.48, 12.13], [3.76, 16.14, 12.54], [1.27, 17.22, 12.62], [0.5, 11.77, 12.65], [2.53, 11.18, 13.31], [5.38, 14.09, 13.45], [4.63, 10.51, 13.53], [3.52, 14.61, 13.62], [2.41, 18.7, 13.72], [1.66, 15.12, 13.79], [4.51, 18.03, 13.93], [0.1, 17.45, 14.56], [5.77, 12.01, 14.62], [3.3, 13.01, 14.69], [4.08, 15.69, 15.12], [1.27, 10.98, 15.21], [0.04, 15.44, 15.48], [1.55, 18.64, 15.83], [0.31, 13.36, 16.1], [3.92, 18.39, 16.19], [4.7, 11.33, 16.62], [2.23, 12.33, 16.69], [1.49, 16.62, 16.75], [3.49, 16.05, 17.38], [6.34, 18.96, 17.52], [5.6, 15.38, 17.6], [4.48, 9.74, 17.69], [3.37, 13.83, 17.79], [2.63, 10.25, 17.86], [5.48, 13.16, 18.0], [1.06, 12.59, 18.63], [0.32, 16.88, 18.69], [4.27, 17.88, 18.76], [5.05, 10.82, 19.19], [2.24, 15.85, 19.28], [1.01, 10.57, 19.55], [2.51, 13.78, 19.9], [1.28, 18.23, 20.17], [4.89, 13.52, 20.26], [5.67, 16.2, 20.69], [3.2, 17.2, 20.76], [2.46, 11.76, 20.82], [4.46, 11.18, 21.45], [0.89, 14.09, 21.59], [0.14, 10.51, 21.67], [5.45, 14.61, 21.76], [4.34, 18.7, 21.86], [3.59, 15.12, 21.93], [0.03, 18.03, 22.07], [2.02, 17.48, 22.71], [1.27, 12.03, 22.71], [5.24, 12.99, 22.81], [5.98, 15.7, 23.25], [3.18, 10.98, 23.34], [1.89, 15.44, 23.55], [3.46, 18.59, 23.91], [2.18, 13.41, 24.18], [5.83, 18.33, 24.32], [0.26, 11.3, 24.71], [4.11, 12.43, 24.79], [3.38, 16.63, 24.97], [5.25, 15.89, 25.82], [1.8, 18.85, 25.56], [1.01, 15.43, 25.65], [6.3, 9.78, 25.77], [5.31, 13.81, 25.83], [4.51, 10.31, 25.87], [0.95, 13.2, 26.02], [2.88, 12.51, 26.6], [2.1, 16.75, 26.79], [6.16, 17.86, 26.99], [0.44, 10.97, 27.34], [2.75, 10.57, 27.27], [3.8, 15.74, 27.57], [3.43, 18.53, 38.76], [0.22, 18.53, 38.97], [0.23, 18.53, 35.86], [3.43, 18.53, 35.8], [3.39, 18.53, 32.72], [0.17, 18.52, 32.59], [6.33, 18.79, 29.11], [3.2, 18.6, 29.63], [3.43, 5.54, 38.76], [0.22, 5.55, 38.97], [0.23, 5.55, 35.86], [3.43, 5.55, 35.8], [3.38, 5.53, 32.76], [0.18, 5.55, 32.92], [0.11, 5.61, 30.02], [3.32, 5.7, 29.59], [0.22, 2.3, 38.76], [3.43, 2.3, 38.97], [3.43, 2.3, 35.86], [0.22, 2.3, 35.8], [0.17, 2.24, 32.69], [3.37, 2.32, 32.75], [3.29, 2.78, 29.57], [0.03, 2.61, 29.67], [3.43, 12.04, 38.76], [0.22, 12.04, 38.97], [0.23, 12.04, 35.86], [3.43, 12.04, 35.8], [3.5, 12.06, 32.82], [0.29, 12.04, 32.76], [0.2, 11.7, 29.54], [3.54, 11.84, 29.87], [0.22, 8.79, 38.76], [3.43, 8.79, 38.97], [3.43, 8.79, 35.86], [0.22, 8.79, 35.8], [0.33, 8.87, 32.81], [3.51, 8.77, 32.95], [3.76, 8.68, 29.95], [0.46, 8.63, 29.85], [0.22, 15.28, 38.76], [3.43, 15.28, 38.97], [3.43, 15.28, 35.86], [0.22, 15.29, 35.8], [0.33, 15.26, 32.55], [3.53, 15.31, 32.72], [3.75, 14.95, 29.46], [0.51, 15.01, 29.4]], "relaxed_positions_A": [[6.12, 1.26, 7.11], [6.28, 9.09, 7.93], [2.11, 8.63, 8.14], [2.73, 1.65, 8.64], [0.54, 2.37, 8.62], [6.15, 7.04, 8.59], [1.65, 6.37, 9.33], [4.52, 9.27, 9.39], [3.72, 5.51, 9.54], [2.69, 19.45, 9.54], [1.42, 4.13, 9.57], [0.73, 0.43, 9.77], [3.49, 3.42, 9.99], [5.56, 2.81, 10.31], [4.87, 7.08, 10.42], [2.45, 8.14, 10.67], [3.17, 1.04, 11.12], [0.38, 6.11, 11.13], [5.49, 0.79, 11.42], [0.54, 4.03, 11.72], [5.74, 8.46, 12.02], [2.9, 3.75, 12.13], [3.76, 6.41, 12.54], [1.27, 7.48, 12.62], [0.5, 2.03, 12.65], [2.53, 1.45, 13.31], [5.38, 4.35, 13.45], [4.63, 0.78, 13.53], [3.52, 4.87, 13.62], [2.41, 8.96, 13.72], [1.66, 5.38, 13.79], [4.51, 8.29, 13.93], [0.1, 7.72, 14.56], [5.77, 2.28, 14.62], [3.3, 3.27, 14.69], [4.08, 5.95, 15.12], [1.27, 1.24, 15.21], [0.04, 5.7, 15.48], [1.55, 8.91, 15.83], [0.31, 3.63, 16.1], [3.92, 8.66, 16.19], [4.7, 1.6, 16.62], [2.23, 2.59, 16.69], [1.49, 6.89, 16.75], [3.49, 6.32, 17.38], [6.34, 9.22, 17.52], [5.6, 5.65, 17.6], [4.48, 0.0, 17.69], [3.37, 4.09, 17.79], [2.63, 0.51, 17.86], [5.48, 3.42, 18.0], [1.06, 2.85, 18.63], [0.32, 7.15, 18.69], [4.27, 8.14, 18.76], [5.05, 1.08, 19.19], [2.24, 6.11, 19.28], [1.01, 0.83, 19.55], [2.51, 4.04, 19.9], [1.28, 8.49, 20.17], [4.89, 3.79, 20.26], [5.67, 6.46, 20.69], [3.2, 7.46, 20.76], [2.46, 2.02, 20.82], [4.46, 1.45, 21.45], [0.89, 4.35, 21.59], [0.14, 0.78, 21.67], [5.45, 4.87, 21.76], [4.34, 8.96, 21.86], [3.59, 5.38, 21.93], [0.03, 8.29, 22.07], [2.04, 7.67, 22.74], [1.3, 2.27, 22.8], [5.23, 3.28, 22.86], [6.05, 5.95, 23.28], [3.21, 1.27, 23.39], [2.02, 5.71, 23.72], [3.47, 8.95, 23.96], [2.23, 3.61, 24.42], [5.79, 8.67, 24.26], [0.23, 1.61, 24.91], [4.22, 2.67, 24.9], [3.39, 6.91, 25.09], [5.47, 6.38, 25.44], [1.82, 9.3, 25.6], [1.13, 5.68, 25.88], [6.32, 19.38, 25.74], [5.34, 4.22, 25.81], [4.48, 0.45, 25.83], [0.96, 3.54, 26.31], [2.92, 2.65, 27.21], [2.05, 7.37, 26.91], [6.28, 8.15, 26.72], [0.52, 0.74, 27.38], [2.72, 0.58, 27.12], [3.49, 8.61, 27.89], [6.12, 10.99, 7.11], [6.28, 18.82, 7.93], [2.11, 18.37, 8.14], [2.73, 11.39, 8.64], [0.54, 12.11, 8.62], [6.15, 16.78, 8.59], [1.65, 16.11, 9.33], [4.52, 19.01, 9.39], [3.72, 15.24, 9.54], [2.69, 9.72, 9.54], [1.42, 13.87, 9.57], [0.73, 10.16, 9.77], [3.49, 13.15, 9.99], [5.56, 12.54, 10.31], [4.87, 16.82, 10.42], [2.45, 17.87, 10.67], [3.17, 10.78, 11.12], [0.38, 15.85, 11.13], [5.49, 10.53, 11.42], [0.54, 13.77, 11.72], [5.74, 18.19, 12.02], [2.9, 13.48, 12.13], [3.76, 16.14, 12.54], [1.27, 17.22, 12.62], [0.5, 11.77, 12.65], [2.53, 11.18, 13.31], [5.38, 14.09, 13.45], [4.63, 10.51, 13.53], [3.52, 14.61, 13.62], [2.41, 18.7, 13.72], [1.66, 15.12, 13.79], [4.51, 18.03, 13.93], [0.1, 17.45, 14.56], [5.77, 12.01, 14.62], [3.3, 13.01, 14.69], [4.08, 15.69, 15.12], [1.27, 10.98, 15.21], [0.04, 15.44, 15.48], [1.55, 18.64, 15.83], [0.31, 13.36, 16.1], [3.92, 18.39, 16.19], [4.7, 11.33, 16.62], [2.23, 12.33, 16.69], [1.49, 16.62, 16.75], [3.49, 16.05, 17.38], [6.34, 18.96, 17.52], [5.6, 15.38, 17.6], [4.48, 9.74, 17.69], [3.37, 13.83, 17.79], [2.63, 10.25, 17.86], [5.48, 13.16, 18.0], [1.06, 12.59, 18.63], [0.32, 16.88, 18.69], [4.27, 17.88, 18.76], [5.05, 10.82, 19.19], [2.24, 15.85, 19.28], [1.01, 10.57, 19.55], [2.51, 13.78, 19.9], [1.28, 18.23, 20.17], [4.89, 13.52, 20.26], [5.67, 16.2, 20.69], [3.2, 17.2, 20.76], [2.46, 11.76, 20.82], [4.46, 11.18, 21.45], [0.89, 14.09, 21.59], [0.14, 10.51, 21.67], [5.45, 14.61, 21.76], [4.34, 18.7, 21.86], [3.59, 15.12, 21.93], [0.03, 18.03, 22.07], [2.03, 17.47, 22.69], [1.27, 12.03, 22.73], [5.24, 12.99, 22.79], [5.99, 15.69, 23.23], [3.18, 10.98, 23.32], [1.89, 15.46, 23.59], [3.48, 18.59, 23.92], [2.18, 13.42, 24.18], [5.83, 18.32, 24.29], [0.25, 11.32, 24.69], [4.11, 12.42, 24.79], [3.38, 16.63, 24.98], [5.23, 15.9, 25.89], [1.78, 18.84, 25.52], [1.0, 15.44, 25.66], [6.31, 9.8, 25.79], [5.31, 13.82, 25.78], [4.5, 10.29, 25.83], [0.94, 13.21, 26.04], [2.87, 12.49, 26.57], [2.08, 16.75, 26.83], [6.16, 17.89, 27.0], [0.42, 10.95, 27.31], [2.76, 10.55, 27.26], [3.77, 15.76, 27.6], [3.45, 18.51, 38.76], [0.24, 18.51, 38.97], [0.25, 18.51, 35.86], [3.45, 18.51, 35.8], [3.41, 18.51, 32.7], [0.18, 18.52, 32.55], [6.35, 18.89, 29.16], [3.19, 18.66, 29.6], [3.45, 5.53, 38.76], [0.24, 5.53, 38.97], [0.25, 5.53, 35.86], [3.45, 5.53, 35.8], [3.41, 5.54, 32.78], [0.21, 5.53, 32.89], [0.17, 5.62, 30.0], [3.36, 5.66, 29.58], [0.24, 2.28, 38.76], [3.45, 2.28, 38.97], [3.46, 2.28, 35.86], [0.25, 2.28, 35.8], [0.18, 2.26, 32.71], [3.39, 2.3, 32.71], [3.31, 2.74, 29.55], [0.05, 2.63, 29.62], [3.45, 12.02, 38.76], [0.24, 12.02, 38.97], [0.25, 12.02, 35.86], [3.45, 12.02, 35.8], [3.51, 12.01, 32.82], [0.3, 12.01, 32.75], [0.25, 11.71, 29.6], [3.57, 11.83, 29.86], [0.24, 8.77, 38.76], [3.45, 8.77, 38.97], [3.46, 8.77, 35.86], [0.25, 8.78, 35.8], [0.33, 8.82, 32.82], [3.52, 8.75, 32.93], [3.75, 8.67, 29.94], [0.47, 8.61, 29.81], [0.24, 15.26, 38.76], [3.45, 15.26, 38.97], [3.46, 15.27, 35.86], [0.25, 15.27, 35.8], [0.33, 15.25, 32.57], [3.53, 15.29, 32.7], [3.73, 14.92, 29.49], [0.51, 14.96, 29.34]], "largest_force_eV_per_A": 0.067}, "notes_on_the_results": {"warnings": ["Y₆WO₁₂'s bare levels, and so the dipole, are those of its partly filled plane, and may be far from a real surface's. So may the line-up, where the crystals hardly bond.", "YSb has few states at its Fermi level, which its faces, strain or doping can therefore move, and it's calculated without spin–orbit coupling. On this k-mesh its slab shows a gap of 0.20 eV, within which that level is unsure, and the standard errors allow half of it.", "The joined cell has rearranged, moving an atom of O in Y₆WO₁₂ by 2.6 Å, and another search could end elsewhere."]}, "run_times": ["structure search with the learned potential PET-MAD and D3 (238 atoms): 677 s on 16 vCPUs (AMD EPYC).", "r²SCAN+rVV10 potentials and edges of a bulk crystal in our DFT code (19 atoms): 6 s on 16 vCPUs (Intel Xeon).", "HSE06 band edges of a bulk crystal in our DFT code (19 atoms): 8 s on 60 vCPUs (AMD EPYC).", "r²SCAN+rVV10 relaxation of a slab in our DFT code, 2 runs (238 atoms): 935 to 1,120 s each on 60 vCPUs (Intel Xeon).", "r²SCAN+rVV10 single point of a slab in our DFT code, 4 runs (190 to 238 atoms): 152 to 756 s each on 60 vCPUs (AMD EPYC, Intel Xeon).", "r²SCAN+rVV10 relaxation of a slab in our DFT code, 3 runs (48 to 190 atoms): 69 to 837 s each on 16 vCPUs (Intel Xeon).", "r²SCAN+rVV10 single point of a slab in our DFT code (48 atoms): 74 s on 16 vCPUs (Intel Xeon)."]}